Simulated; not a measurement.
{"property": "cleavage with guests", "host": "Cu", "host_structure": "fcc", "plane": "(1 1 1)", "guest": "Ga on Cu sites", "coverage": "4.52 per nm², which is 1 in 4 of the plane's own cells", "series": ["The cleavage of fcc Cu on (1 1 1), with guests on Cu sites, 1 in 4 cells", "The cleavage of fcc Cu on (1 1 1), with Ga on Cu sites"], "definition": "The guests lie in an ordered sheet at the cut. The work of separation is the energy to part the crystal at a cut, per unit area, and so is the sum of the two new faces' energies. The rigid one moves the two sides apart with no atom relaxed, and the traction is its slope with the opening. The relaxed work's change for each guest is the guest's energy on the new face less that in the crystal, which is the segregation energy in Rice and Wang's theory of embrittlement. A negative one weakens the crystal. The number of guests is fixed, as in a fast fracture, and every cell is neutral. The relaxed work takes them from their lowest form in the crystal to their lowest on a face, and the rigid one parts the crystal as it has relaxed around them. The rigid values are those of one cut. The cut one layer further along, or one that leaves the guests on the other half, can be weaker. Other defects of the same atoms in the crystal, such as an interstitial guest beside a vacancy, weren't searched, and may be lower. The z axis is the plane's normal, so a slab's upper face is (1 1 1).", "method": "r²SCAN in VASP 6.6.1 (a patched build), on 28 sites that are 14.4 Å thick, in a cell of 5.05 × 5.05 Å at 60°, with about 12.5 Å of vacuum once they're apart. The learned potential PET-MAD ranked the plane's cuts, of which r²SCAN's lowest was taken, and searched the clean faces for a reconstruction in this cell. It then relaxed the guest from the faces' outermost Cu sites, and from each sort of Cu site in the crystal, in 22 relaxations. r²SCAN relaxed the lowest forms, and every value and structure here is DFT's. In the crystal the plane's lattice and the cell's lean were held, and its height relaxed on the coarser mesh, so the traction at no opening isn't quite zero. The guest was given no moment of its own in its relaxations. Proposed forms in which a layer peels off, or a whole dense plane of a clean face slides onto other sites, were left out, since in a metastable crystal they begin another phase. The slab's middle, with 4 of its atoms, was held as in the crystal. The rest was relaxed on 36 k-points, and the energy is on 108 k-points, with Methfessel–Paxton smearing of 0.3 eV and, where its faces differ, a dipole correction. A relaxation had that only if the slab has a gap and its two vacuum levels differ by over 1 eV. The closed cell has the same points in the plane, and its cut was opened by lengthening its third vector, with fewer points along that as it opens, which can move the curve's tail by up to 3% of the work. All values are from plane waves to 600 eV and the PAW datasets Cu_GW and Ga_h. Stresses were corrected for the basis's Pulay stress. The clean cells were run without spin. PBEsol, RPBE and r²SCAN+rVV10 repeated the key energies, and the traction at r²SCAN's peak, as single points on its structures, strained to their own lattices, but for r²SCAN+rVV10, which is on r²SCAN's. The other functionals had the starting moments of r²SCAN's magnetic states, and tried no others. Bader's charges are from critic2. Neighbours are listed out to 3.08 Å, or to 1.22 times the nearest one's distance if that is more, and gaps are those on the k-mesh. There is no spin–orbit coupling, zero-point motion or temperature.", "known_errors": "On the cases calculated so far, the main method missed its check against published measurements, most of them taken from abstracts or at second hand: against solutes' measured enthalpies of segregation to elements' surfaces, the sign was right in 63 of 69. The size was off by 85% (0.33 eV) at the median of 30, and typically 1.7 times the measured one, and the order was right in 87% of the pairs whose measurements differ by over 30%. In a few tests, a finer k-mesh, a thicker slab or single points in a second code, our DFT code, moved a guest's change in the relaxed work by about 0.01 eV, or under 1% of its cell's work. A harder search of 9 random cases moved none by over 0.01 eV. Those forms are included, but a face, or a guest on a site, may have a lower one too. The changes in the rigid work and the traction depend far more on the guest's form, and on how it lies to the cut: with N in AlN, two equally low forms give the first as 0.0 and −1.0 eV. ", "change_in_the_relaxed_work_eV_per_guest": {"r2SCAN": -0.56, "PBEsol": -0.53, "RPBE": -0.42, "r2SCAN+rVV10": -0.58}, "agreement_on_that_change": "The methods agree on the sign. They span 0.16 eV, or 31% of their mean size.", "change_in_the_relaxed_work_percent": {"r2SCAN": -12.8, "PBEsol": -11.8, "RPBE": -13.0, "r2SCAN+rVV10": -11.2}, "change_in_the_rigid_work_eV_per_guest": {"r2SCAN": -0.52, "PBEsol": -0.49, "RPBE": -0.39, "r2SCAN+rVV10": -0.53}, "change_in_the_peak_traction_percent": {"r2SCAN": -9.4, "PBEsol": -9.4, "RPBE": -9.7, "r2SCAN+rVV10": -8.8}, "agreement_on_the_traction's_change": "The methods agree on the sign. They span 0.9 percentage points, or 10% of their mean size.", "relaxed_work_of_separation_J_per_m2": {"with_guests": {"r2SCAN": 2.74, "PBEsol": 2.9, "RPBE": 1.936, "r2SCAN+rVV10": 3.31}, "clean": {"r2SCAN": 3.14, "PBEsol": 3.29, "RPBE": 2.22, "r2SCAN+rVV10": 3.72}}, "peak_traction_GPa": {"with_guests": {"r2SCAN": 20.2, "PBEsol": 21.5, "RPBE": 15.7, "r2SCAN+rVV10": 21.9}, "clean": {"r2SCAN": 22.2, "PBEsol": 23.7, "RPBE": 17.3, "r2SCAN+rVV10": 24.0}}, "cut": {"bonds_broken_in_the_cell": "12 Cu–Cu of 2.53 Å", "outermost_atoms": "4 Cu on both faces", "gap_between_its_atomic_planes_ang": 2.06}, "perfect_crystal_r2SCAN": {"space_group": "Fm-3m (225)", "conventional_cell_to_which_the_indices_refer": {"a_ang": 3.573}, "atoms": [{"element": "Cu", "neighbours_ang": "12 Cu at 2.527", "bader_charge_e": 0.0}]}, "guest_in_the_crystal_r2SCAN": {"distance_from_the_cut's_middle_ang": 1.06, "neighbours_ang": "6 Cu at 2.527, 6 Cu at 2.571", "bader_charge_e": 0.28, "expansion_along_the_normal_on_the_coarser_mesh_ang": 0.11, "that_on_the_finer_mesh_estimated_from_its_remaining_stress_ang": 0.07, "starts_on_the_coarser_mesh": [{"start": "one of the search's", "ended": "as the one given"}], "structure": {"cell_ang": [[5.053, 0.0, 0.0], [2.527, 4.376, 0.0], [-2.527, -1.459, 14.547]], "atoms_ang": ["Cu 1.263 0.729 1.071", "Cu 2.527 1.459 3.139", "Cu 3.790 2.188 5.206", "Cu 5.053 2.917 7.266", "Cu 6.317 3.647 9.327", "Cu 7.574 4.373 11.396", "Cu 2.521 2.921 1.073", "Cu 3.790 3.646 3.139", "Cu 5.053 4.377 5.204", "Cu 6.317 5.106 7.266", "Cu 7.581 5.835 9.330", "Cu 8.844 6.572 11.396", "Cu 10.107 7.294 13.508", "Cu 3.790 0.722 1.073", "Cu 5.053 1.459 3.139", "Cu 6.317 2.188 5.204", "Cu 7.580 2.917 7.266", "Cu 8.844 3.648 9.330", "Cu 10.113 4.373 11.396", "Cu 11.370 5.106 13.508", "Cu 5.059 2.921 1.073", "Cu 6.317 3.647 3.142", "Cu 7.580 4.377 5.204", "Cu 8.844 5.106 7.264", "Cu 10.106 5.835 9.330", "Cu 11.370 6.565 11.398", "Cu 12.634 7.294 13.508", "Ga 8.844 5.106 13.508"]}}, "guest_on_a_face_r2SCAN": {"face": "upper", "height_over_the_host's_outermost_atom_ang": 0.16, "neighbours_ang": "6 Cu at 2.532, 3 Cu at 2.658", "bader_charge_e": 0.2, "work_function_eV": {"upper_face": 4.83, "lower_face": 4.85}, "starts_on_the_coarser_mesh": [{"start": "one of the search's", "ended": "as the one given"}], "structure": {"cell_ang": [[5.053, 0.0, 0.0], [2.527, 4.376, 0.0], [0.0, 0.0, 24.9]], "atoms_ang": ["Cu 1.264 0.728 6.299", "Cu 2.527 1.458 8.338", "Cu 3.790 2.187 10.387", "Cu 5.054 2.916 12.439", "Cu 6.317 3.646 14.496", "Cu 7.579 4.374 16.557", "Cu 2.528 2.916 6.296", "Cu 3.790 3.646 8.338", "Cu 5.053 4.376 10.389", "Cu 6.317 5.105 12.439", "Cu 7.581 5.834 14.505", "Cu 8.844 6.565 16.557", "Cu 10.107 7.293 18.614", "Cu 3.790 0.729 6.296", "Cu 5.054 1.458 8.338", "Cu 6.317 2.186 10.389", "Cu 7.581 2.916 12.439", "Cu 8.844 3.646 14.505", "Cu 10.109 4.374 16.557", "Cu 11.371 5.105 18.614", "Cu 5.053 2.916 6.296", "Cu 6.317 3.646 8.338", "Cu 7.581 4.376 10.389", "Cu 8.844 5.105 12.439", "Cu 10.107 5.834 14.505", "Cu 11.371 6.563 16.555", "Cu 12.634 7.293 18.614", "Ga 8.844 5.105 18.779"]}}, "clean_slab_r2SCAN": {"work_function_eV": 4.85, "largest_move_from_the_crystal's_sites_ang": 0.03}, "rigid_opening_with_guests_r2SCAN": {"columns": ["opening_ang", "energy_J_per_m2", "traction_GPa"], "rows": ["0 | 0.0 | 1.25", "0.25 | 0.274 | 17.4", "0.45 | 0.657 | 20.2", "0.65 | 1.05 | 18.9", "0.9 | 1.482 | 15.6", "1.4 | 2.093 | 9.28", "2.2 | 2.559 | 3.19", "apart | 2.773 | –"]}, "rigid_opening_clean_r2SCAN": {"columns": ["opening_ang", "energy_J_per_m2", "traction_GPa"], "rows": ["0 | 0.0 | -0.19", "0.25 | 0.274 | 18.7", "0.45 | 0.694 | 22.2", "0.65 | 1.133 | 21.2", "0.9 | 1.622 | 17.8", "1.4 | 2.318 | 10.5", "2.2 | 2.866 | 4.09", "apart | 3.148 | –"]}, "run_times": ["r²SCAN relaxation of the crystal, in VASP (1 atoms): 227 s on 16 vCPUs (AMD EPYC).", "a search of cuts and their faces on the learned potential PET-MAD (7 atoms): 66 s on 16 vCPUs (Intel Xeon).", "r²SCAN relaxation of a slab, in VASP (7 atoms): 104 s on 16 vCPUs (AMD EPYC).", "r²SCAN relaxation of a slab, from a shake, in VASP (7 atoms): 236 s on 16 vCPUs (AMD EPYC).", "a search of faces in a wider cell on the learned potential PET-MAD (28 atoms): 185 s on 16 vCPUs (AMD EPYC).", "r²SCAN relaxation of a slab, in VASP, 2 runs (28 atoms): 208 to 803 s each on 32 vCPUs (AMD EPYC).", "r²SCAN relaxation of a slab, from a shake, in VASP (28 atoms): 1,334 s on 32 vCPUs (AMD EPYC).", "a search of a guest's sites on the learned potential PET-MAD (28 atoms): 83 s on 16 vCPUs (AMD EPYC).", "r²SCAN single point of the closed cell, in VASP, 3 runs (28 atoms): 262 to 1,464 s each on 32 vCPUs (AMD EPYC, Intel Xeon).", "r²SCAN single point of a slab, in VASP, 4 runs (28 atoms): 342 to 2,064 s each on 32 vCPUs (AMD EPYC, Intel Xeon).", "r²SCAN single point of a partly opened cut, in VASP, 12 runs (28 atoms): 322 to 1,770 s each on 32 vCPUs (AMD EPYC, Intel Xeon).", "PBEsol relaxation of the crystal, in VASP (1 atoms): 38 s on 16 vCPUs (AMD EPYC).", "PBEsol single point of the closed cell, in VASP, 2 runs (28 atoms): 464 to 480 s each on 32 vCPUs (AMD EPYC).", "PBEsol single point of a slab, in VASP, 4 runs (28 atoms): 281 to 355 s each on 32 vCPUs (AMD EPYC).", "PBEsol single point of a partly opened cut, in VASP, 2 runs (28 atoms): 206 to 242 s each on 32 vCPUs (AMD EPYC).", "RPBE relaxation of the crystal, in VASP (1 atoms): 43 s on 16 vCPUs (AMD EPYC).", "RPBE single point of the closed cell, in VASP, 2 runs (28 atoms): 441 to 448 s each on 32 vCPUs (AMD EPYC, Intel Xeon).", "RPBE single point of a slab, in VASP, 4 runs (28 atoms): 289 to 482 s each on 32 vCPUs (AMD EPYC).", "RPBE single point of a partly opened cut, in VASP, 2 runs (28 atoms): 268 to 295 s each on 32 vCPUs (AMD EPYC, Intel Xeon).", "r²SCAN+rVV10 single point of the closed cell, in VASP, 2 runs (28 atoms): 982 to 1,221 s each on 32 vCPUs (AMD EPYC).", "r²SCAN+rVV10 single point of a slab, in VASP, 4 runs (28 atoms): 476 to 1,485 s each on 32 vCPUs (AMD EPYC, Intel Xeon).", "r²SCAN+rVV10 single point of a partly opened cut, in VASP, 2 runs (28 atoms): 475 to 827 s each on 32 vCPUs (AMD EPYC).", "r²SCAN relaxation of the crystal with its guest, in VASP (28 atoms): 479 s on 32 vCPUs (Intel Xeon)."]}